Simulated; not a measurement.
{"material": "F-43m InSb(110) on Fm-3m Na₂O(110)", "family": "junctions of semiconductors and insulators", "design": {"substrate": "Na2O", "film": "InSb", "fit": 1}, "method": "One abrupt interface between two stoichiometric slabs in vacuum, at 0 K, with the film strained to the substrate. Indices are on the axes of each space group's standard setting. Each crystal was relaxed beforehand in r²SCAN+rVV10 in VASP. The learned potential PET-MAD ranked its faces and endings, and with D3 chose the arrangement, and but for magnetic metals and some other magnets set the film's thinning and inner displacements and each slab's far face, which DFT holds as they are. r²SCAN+rVV10 in our DFT code (PAW, 480 eV, dipole correction) relaxed up to 6 Å on each side of the interface, and the same atoms of each slab alone, for up to three pairs of endings. The values are those of the pair with the highest work of separation less the cost of its two cuts, which is the potential's less what the bare slabs gain in DFT. Band edges are those of the unstrained bulk crystals in HSE06, plus any spin–orbit shift from r²SCAN in VASP, lined up by the atoms' potentials in each slab's middle, and followed to the interface along any field there.", "check_against_measurements": {"summary": "The valence offsets were compared with published measurements on 103 pairs, whatever face was measured, and the conduction offsets on 40, many of them derived from measured gaps. They were 0.91 and 0.93 eV off (root mean square). Half of the valence offsets were within 0.38 eV, but 19 missed by over 1 eV, and the worst by 3.9 eV. Sorted afterwards, those with a face that is said to be made neutral by a partly filled plane, or with a warning of a field, did no better than predicting no change, and those with a gap of over 6 eV were about 1.2 eV off. The work and the dipole are unchecked. About a fifth of the library was added after this comparison: most of its magnets, ordered alloys and semimetals, every crystal of over 24 atoms, and those with Pr, Nd or a noble gas.", "properties": {"valence offset": {"bar": "missed, with a mean error in a change of 0.92 eV, against a bar of 0.35 and 1.76 for predicting no change", "least_change_taken_as_resolved": "0.95 eV"}, "conduction offset": {"bar": "missed, with a mean error in a change of 0.70 eV, against a bar of 0.35 and 1.42 for predicting no change", "least_change_taken_as_resolved": "0.95 eV"}}}, "known_limit": "Our DFT code often warns that a k-mesh, which is shifted off Γ, lacks the crystal's symmetry. For 107 bulk crystals with that warning, the HSE06 gaps were within 0.1 eV of VASP's. Its effect on the slabs is untested.", "warnings": ["Nothing tests how far the two crystals would react in time, or whether this interface could be grown. Other faces, endings or oxygen contents can give very different values."], "caution": "Some of these results are doubtful; see the notes after them.", "substrate": {"formula": "Na2O", "space_group": "Fm-3m", "lattice_lengths_A": [5.461, 5.461, 5.461], "face": "(110)", "cells_in_the_ending": 1, "outer_planes_before_relaxing": "Na₂O, Na₂O at 1.9 Å", "on_the_relaxed_bare_face": "each element's outermost atom lies at a depth of 0.0 Å for Na and 0.2 Å for O", "hse06_gap_eV": 3.59, "r2scan_rvv10_gap_without_spin_orbit_coupling_eV": 2.64, "spin_orbit_coupling_included": false, "bare_ionisation_energy_eV": 4.77, "bare_electron_affinity_eV": 1.18}, "film": {"formula": "InSb", "space_group": "F-43m", "lattice_lengths_A": [6.528, 6.528, 6.528], "face": "(110)", "cells_in_the_ending": 1, "outer_planes_before_relaxing": "InSb, InSb at 2.3 Å", "on_the_relaxed_bare_face": "each element's outermost atom lies at a depth of 0.0 Å for Sb and 0.8 Å for In", "note": "The lattice lengths are the unstrained crystal's, and the bare levels the strained film's.", "hse06_gap_eV": 0.09, "r2scan_rvv10_gap_without_spin_orbit_coupling_eV": 0.09, "spin_orbit_coupling_included": true, "bare_ionisation_energy_eV": 4.69, "bare_electron_affinity_eV": 4.6}, "fit": "2 cells of InSb(110) on 3 of Na₂O(110), with [001] along [1-1-2], in 63.3 Å² and 130 atoms; the film is strained by +2.5% and +2.5% in the plane and −1.6% along its normal", "values": {"valence_offset_eV": 2.04, "conduction_offset_eV": -1.47, "work_of_separation_J_per_m2": 0.79, "shortest_distance_across_A": 2.1, "interface_dipole_eV": 1.96, "alignment": "straddling (type I), with the lower conduction edge in InSb and the higher valence edge in InSb"}, "standard_errors": {}, "definitions": {"valence_offset_eV": "The film's valence edge less the substrate's.", "conduction_offset_eV": "The film's conduction edge less the substrate's.", "work_of_separation_J_per_m2": "The energy to part the interface into two relaxed slabs, with the film still strained.", "shortest_distance_across_A": "The shortest distance between an atom of the substrate and one of the film.", "interface_dipole_eV": "How far joining raises the film's levels against the substrate's, from where a common vacuum level puts them."}, "search": ["the learned potential PET-MAD, with D3's dispersion, relaxed 32 placings, and has a work of separation of 1.06 J/m² for this one", "Na₂O ends, before relaxing and in one cell of its face, in Na₂O, Na₂O at 1.9 Å", "InSb ends, before relaxing and in one cell of its face, in InSb, InSb at 2.3 Å"], "other_endings": [], "bonding": "shortest distance across 2.10 Å (In–O, the film's atom first); contacts within 1.17 times their covalent radii and 0.7 Å of both atoms' shortest: In–O 3.2 per nm² at 2.10–2.14 Å, Sb–Na 7.9 per nm² at 2.94–3.43 Å", "structure": {"cell_A": [[3.862, 5.461, 0.0], [-7.723, 5.461, 0.0], [0.0, 0.0, 53.76]], "symbols": "Na Na O Na Na O Na Na O Na Na O Na Na O Na Na O Na Na O Na Na O Na Na O Na Na O Na Na O Na Na O Na Na O Na Na O Na Na O Na Na O Na Na O Na Na O Na Na O Na Na O Na Na O Na Na O Na Na O Na Na O Na Na O Na Na O Na Na O Na Na O Na Na O Na Na O In Sb In Sb In Sb In Sb In Sb In Sb In Sb In Sb In Sb In Sb In Sb In Sb In Sb In Sb In Sb In Sb In Sb In Sb In Sb In Sb", "substrate_atoms": 90, "positions_from_the_learned_potential_A": [[-3.86, 9.45, 6.84], [-3.86, 6.93, 6.83], [-1.93, 8.19, 6.99], [-1.93, 6.82, 8.81], [-5.79, 4.1, 8.81], [-3.86, 5.46, 8.72], [-3.86, 9.55, 10.72], [-3.86, 6.83, 10.72], [-1.93, 8.19, 10.74], [-1.93, 6.83, 12.64], [-5.79, 4.1, 12.64], [-3.86, 5.46, 12.64], [-3.86, 9.56, 14.57], [-3.86, 6.83, 14.57], [-1.93, 8.19, 14.57], [-1.93, 6.83, 16.5], [-5.79, 4.1, 16.5], [-3.86, 5.46, 16.5], [-3.86, 9.56, 18.43], [-3.86, 6.83, 18.43], [-1.93, 8.19, 18.43], [-1.88, 6.78, 20.26], [-1.97, 9.54, 20.29], [-3.89, 5.44, 20.4], [-3.77, 9.54, 22.37], [-3.85, 7.01, 21.97], [-1.95, 8.05, 22.19], [-1.48, 8.01, 24.41], [-6.46, 4.89, 25.84], [-4.32, 4.69, 24.43], [0.0, 3.99, 6.84], [0.0, 1.46, 6.83], [-5.79, 8.19, 6.99], [-5.79, 6.82, 8.81], [1.93, 4.1, 8.81], [-3.86, 10.92, 8.72], [-0.0, 4.09, 10.72], [0.0, 1.37, 10.72], [-5.79, 8.19, 10.74], [-5.79, 6.83, 12.64], [1.93, 4.1, 12.64], [0.0, 0.0, 12.64], [0.0, 4.1, 14.57], [0.0, 1.37, 14.57], [1.93, 2.73, 14.57], [-5.79, 6.83, 16.5], [1.93, 4.1, 16.5], [0.0, 0.0, 16.5], [0.0, 4.1, 18.43], [-0.0, 1.37, 18.43], [1.93, 2.73, 18.43], [-5.87, 6.84, 20.33], [1.96, 4.11, 20.34], [-0.01, 0.03, 20.5], [0.18, 4.14, 22.36], [-0.12, 1.55, 22.39], [-5.74, 8.23, 22.26], [-5.61, 6.66, 23.89], [2.16, 4.76, 24.63], [-0.06, 0.93, 24.65], [-3.86, 3.99, 6.84], [0.0, 6.93, 6.83], [-1.93, 2.73, 6.99], [1.93, 6.82, 8.81], [-1.93, 4.1, 8.81], [0.0, 5.46, 8.72], [-3.86, 4.09, 10.72], [0.0, 6.83, 10.72], [-1.93, 2.73, 10.74], [-1.93, 1.37, 12.64], [-1.93, 4.1, 12.64], [0.0, 5.46, 12.64], [-3.86, 4.1, 14.57], [-0.0, 6.83, 14.57], [-1.93, 2.73, 14.57], [1.93, 6.83, 16.5], [-1.93, 4.1, 16.5], [0.0, 5.46, 16.5], [-3.86, 4.1, 18.43], [-0.0, 6.83, 18.43], [-1.93, 2.73, 18.43], [-1.91, 1.39, 20.32], [-1.92, 4.11, 20.36], [0.04, 5.47, 20.42], [-4.13, 4.04, 22.24], [0.06, 6.92, 22.2], [-1.97, 2.97, 22.35], [-2.14, 2.13, 24.47], [-2.13, 5.03, 23.48], [0.03, 5.85, 24.24], [0.55, 6.76, 46.13], [-0.61, 1.03, 46.93], [0.26, 2.24, 44.49], [-0.73, 4.93, 44.42], [0.28, 6.37, 42.17], [-0.71, 0.88, 42.17], [0.28, 2.27, 39.9], [-0.71, 4.97, 39.9], [0.28, 6.37, 37.62], [-0.71, 0.88, 37.62], [0.28, 2.27, 35.35], [-0.71, 4.97, 35.35], [0.28, 6.37, 33.08], [-0.71, 0.88, 33.08], [0.28, 2.27, 30.81], [-0.71, 4.97, 30.81], [0.29, 6.35, 28.54], [-0.69, 0.9, 28.5], [0.4, 2.28, 26.28], [-0.56, 5.04, 26.06], [-3.31, 9.49, 46.13], [-4.47, 3.76, 46.93], [-3.6, 4.97, 44.49], [-4.59, 7.66, 44.42], [-3.58, 9.1, 42.17], [-4.57, 3.61, 42.17], [-3.58, 5.0, 39.9], [-4.57, 7.7, 39.9], [-3.58, 9.1, 37.62], [-4.57, 3.61, 37.62], [-3.58, 5.0, 35.35], [-4.57, 7.7, 35.35], [-3.58, 9.1, 33.08], [-4.57, 3.61, 33.08], [-3.58, 5.0, 30.81], [-4.57, 7.7, 30.81], [-3.55, 9.13, 28.67], [-4.52, 3.62, 28.43], [-3.46, 5.18, 26.3], [-4.37, 7.87, 26.28]], "relaxed_positions_A": [[-3.86, 9.45, 6.84], [-3.86, 6.93, 6.83], [-1.93, 8.19, 6.99], [-1.93, 6.82, 8.81], [-5.79, 4.1, 8.81], [-3.86, 5.46, 8.72], [-3.86, 9.55, 10.72], [-3.86, 6.83, 10.72], [-1.93, 8.19, 10.74], [-1.93, 6.83, 12.64], [-5.79, 4.1, 12.64], [-3.86, 5.46, 12.64], [-3.86, 9.56, 14.57], [-3.86, 6.83, 14.57], [-1.93, 8.19, 14.57], [-1.93, 6.83, 16.5], [-5.79, 4.1, 16.5], [-3.86, 5.46, 16.5], [-3.86, 9.56, 18.43], [-3.86, 6.83, 18.43], [-1.93, 8.19, 18.43], [-1.9, 6.82, 20.31], [-1.96, 9.57, 20.37], [-3.88, 5.48, 20.39], [-3.87, 9.55, 22.47], [-3.79, 6.96, 22.12], [-1.97, 8.19, 22.19], [-1.22, 7.75, 24.42], [-6.63, 4.55, 25.8], [-4.45, 4.55, 24.75], [0.0, 3.99, 6.84], [0.0, 1.46, 6.83], [-5.79, 8.19, 6.99], [-5.79, 6.82, 8.81], [1.93, 4.1, 8.81], [-3.86, 10.92, 8.72], [-0.0, 4.09, 10.72], [0.0, 1.37, 10.72], [-5.79, 8.19, 10.74], [-5.79, 6.83, 12.64], [1.93, 4.1, 12.64], [0.0, 0.0, 12.64], [0.0, 4.1, 14.57], [0.0, 1.37, 14.57], [1.93, 2.73, 14.57], [-5.79, 6.83, 16.5], [1.93, 4.1, 16.5], [0.0, 0.0, 16.5], [0.0, 4.1, 18.43], [0.0, 1.37, 18.43], [1.93, 2.73, 18.43], [-5.86, 6.82, 20.4], [1.97, 4.09, 20.36], [-0.02, 0.03, 20.48], [0.3, 4.29, 22.38], [-0.13, 1.6, 22.5], [-5.73, 8.11, 22.29], [-5.7, 6.72, 24.15], [1.73, 4.91, 25.14], [-0.14, 0.84, 24.94], [-3.86, 3.99, 6.84], [0.0, 6.93, 6.83], [-1.93, 2.73, 6.99], [1.93, 6.82, 8.81], [-1.93, 4.1, 8.81], [0.0, 5.46, 8.72], [-3.86, 4.09, 10.72], [0.0, 6.83, 10.72], [-1.93, 2.73, 10.74], [-1.93, 1.37, 12.64], [-1.93, 4.1, 12.64], [0.0, 5.46, 12.64], [-3.86, 4.1, 14.57], [0.0, 6.83, 14.57], [-1.93, 2.73, 14.57], [1.93, 6.83, 16.5], [-1.93, 4.1, 16.5], [0.0, 5.46, 16.5], [-3.86, 4.1, 18.43], [0.0, 6.83, 18.43], [-1.93, 2.73, 18.43], [-1.86, 1.42, 20.36], [-1.9, 4.18, 20.43], [0.07, 5.51, 20.29], [-4.07, 4.14, 22.48], [0.08, 7.04, 22.05], [-1.89, 3.09, 22.37], [-2.11, 2.05, 24.4], [-1.75, 4.89, 23.91], [0.21, 5.98, 23.89], [0.29, 6.4, 46.58], [-0.86, 0.67, 47.38], [0.0, 1.88, 44.94], [-0.99, 4.58, 44.87], [0.02, 6.01, 42.62], [-0.96, 0.52, 42.62], [0.02, 1.92, 40.35], [-0.96, 4.62, 40.35], [0.02, 6.01, 38.08], [-0.96, 0.52, 38.08], [0.02, 1.92, 35.81], [-0.96, 4.62, 35.81], [0.02, 6.01, 33.53], [-0.96, 0.52, 33.53], [0.02, 1.92, 31.26], [-0.96, 4.62, 31.26], [0.01, 6.03, 29.0], [-0.95, 0.52, 28.98], [0.16, 1.93, 26.75], [-0.9, 4.57, 26.77], [-3.57, 9.13, 46.58], [-4.72, 3.4, 47.38], [-3.86, 4.61, 44.94], [-4.85, 7.31, 44.87], [-3.84, 8.74, 42.62], [-4.83, 3.25, 42.62], [-3.84, 4.65, 40.35], [-4.83, 7.35, 40.35], [-3.84, 8.74, 38.08], [-4.83, 3.25, 38.08], [-3.84, 4.65, 35.81], [-4.83, 7.35, 35.81], [-3.84, 8.74, 33.53], [-4.83, 3.25, 33.53], [-3.84, 4.65, 31.26], [-4.83, 7.35, 31.26], [-3.77, 8.81, 29.13], [-4.78, 3.32, 28.87], [-3.69, 4.94, 26.67], [-4.64, 7.65, 26.73]], "largest_force_eV_per_A": 0.076}, "notes_on_the_results": {"warnings": ["r²SCAN inverts InSb's bands, at least with spin–orbit coupling, so its shifts are those of its p and s levels at Γ, which were told apart once beforehand. Its edges are less sure for that.", "The joined cell has rearranged, moving an atom of Na in Na₂O by 1.8 Å, and another search could end elsewhere."]}, "run_times": ["structure search with the learned potential PET-MAD and D3 (130 atoms): 271 s on 16 vCPUs (AMD EPYC).", "r²SCAN+rVV10 potentials and edges of a bulk crystal in our DFT code, 2 runs (2 to 3 atoms): 5 to 9 s each on 16 vCPUs (AMD EPYC).", "HSE06 band edges of a bulk crystal in our DFT code, 2 runs (2 to 3 atoms): 6 s each on 16 vCPUs (AMD EPYC, Intel Xeon).", "r²SCAN+rVV10 relaxation of a slab in our DFT code, 3 runs (40 to 130 atoms): 42 to 1,974 s each on 16 vCPUs (AMD EPYC, Intel Xeon).", "r²SCAN+rVV10 single point of a slab in our DFT code, 3 runs (40 to 130 atoms): 26 to 207 s each on 16 vCPUs (AMD EPYC, Intel Xeon)."]}